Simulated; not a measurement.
{"series": "Wet etching by water, helped by HF, with 3 further water molecules: Si–NHSiH₃, with NH₂ or OH on the centre", "what_changes": "the number of OH groups on the centre", "about": "These values are gathered from the members' own records, and the series may have further members that aren't given here. A pair of members is compared in the methods that have both. The methods disagree on it if two put it in opposite orders, each by more than any stated margin, and it's otherwise too close to tell if one is within that margin. Signs are counted likewise. A percentage is null where the mean size is within the margin. Agreement between methods doesn't show that they're right.", "quantities": [{"quantity": "the free-energy barrier at 25 °C, in kJ/mol, as the largest rise from the separate reactants, their complex or an intermediate", "methods_and_checks": ["Each cluster is a free molecule, whose name gives the bond that breaks after a dash, or as atoms 1 and 2 of its SMILES, and one step's rate isn't a film's etch rate. The functionals' values are def2-TZVPD single points by PySCF 2.15.1, in SMD water unless another continuum is named, on B3LYP-D4's structures, which a learned potential proposed, and with B3LYP-D4's vibrations. Any CCSD(T) is Psi4 1.11's DLPNO, with MP2's correction to the basis limit and ωB97M-V's solvation. The separate reactants are the cluster alone, and the etchant with its waters, each at 1 mol/L but for water, which is pure. Every method's barrier is along the path whose top is the lowest found by ωB97M-V, though it may start from a minimum beside that path, and every method's highest free energy is on that same path, which needn't be the lowest by the other methods. These calculations missed their check against measurements. ωB97M-V's barriers are 13 kJ/mol (17%) off on average for molecules in water, and order 49 of 53 clearly different pairs rightly, but its differences are about as far off as the measured ones are large. Against films' etch rates it's 27 kJ/mol (30%) off for Si, Ge and their compounds, and 44 (54%) too low for metals' oxides. It orders only 24 of 35 clear pairs of films rightly, and wrongly makes nitride faster than silica in dilute HF, and Ge slower than Si in H₂O₂.", "Water's own path also runs in such a bath, so a barrier above water's doesn't mean that this etchant slows the step."], "members": [{"member": "Si(NH₂)₃–NHSiH₃", "note": "Associative.", "ωB97M-V": 30.1, "PBE0-D3(BJ)": 35.5, "r²SCAN-D4": 32.0, "LC-ωPBE-D3(BJ)": 31.7, "ωB97M-V in C-PCM": 34.3}, {"member": "Si(OH)₃–NHSiH₃", "note": "Associative. Its record lists a doubt.", "ωB97M-V": 49.4, "PBE0-D3(BJ)": 51.9, "r²SCAN-D4": 43.7, "LC-ωPBE-D3(BJ)": 52.6, "ωB97M-V in C-PCM": 49.5}], "agreement": {"margin": 4.0, "all methods": {"on_each_member's_sign": {"agree": 2, "disagree": 0}, "on_each_pair's_order": {"agree": 1, "disagree": 0}}, "PBE0-D3(BJ) against ωB97M-V": {"on_each_member's_sign": {"agree": 2, "disagree": 0}, "on_each_pair's_order": {"agree": 1, "disagree": 0}, "mean_difference": 3.95, "mean_absolute_difference_as_percent_of_the_mean_size": 9.9, "mean_absolute_difference_in_changes_between_members_as_percent_of_their_mean_size": 15.0}, "r²SCAN-D4 against ωB97M-V": {"on_each_member's_sign": {"agree": 2, "disagree": 0}, "on_each_pair's_order": {"agree": 1, "disagree": 0}, "mean_difference": -1.9, "mean_absolute_difference_as_percent_of_the_mean_size": 9.6, "mean_absolute_difference_in_changes_between_members_as_percent_of_their_mean_size": 39.4}, "LC-ωPBE-D3(BJ) against ωB97M-V": {"on_each_member's_sign": {"agree": 2, "disagree": 0}, "on_each_pair's_order": {"agree": 1, "disagree": 0}, "mean_difference": 2.4, "mean_absolute_difference_as_percent_of_the_mean_size": 6.0, "mean_absolute_difference_in_changes_between_members_as_percent_of_their_mean_size": 8.3}, "ωB97M-V in C-PCM against ωB97M-V": {"on_each_member's_sign": {"agree": 2, "disagree": 0}, "on_each_pair's_order": {"agree": 1, "disagree": 0}, "mean_difference": 2.15, "mean_absolute_difference_as_percent_of_the_mean_size": 5.4, "mean_absolute_difference_in_changes_between_members_as_percent_of_their_mean_size": 21.2}}}, {"quantity": "the path's highest free energy above the separate reactants at 25 °C, in kJ/mol", "methods_and_checks": ["Each cluster is a free molecule, whose name gives the bond that breaks after a dash, or as atoms 1 and 2 of its SMILES, and one step's rate isn't a film's etch rate. The functionals' values are def2-TZVPD single points by PySCF 2.15.1, in SMD water unless another continuum is named, on B3LYP-D4's structures, which a learned potential proposed, and with B3LYP-D4's vibrations. Any CCSD(T) is Psi4 1.11's DLPNO, with MP2's correction to the basis limit and ωB97M-V's solvation. The separate reactants are the cluster alone, and the etchant with its waters, each at 1 mol/L but for water, which is pure. Every method's barrier is along the path whose top is the lowest found by ωB97M-V, though it may start from a minimum beside that path, and every method's highest free energy is on that same path, which needn't be the lowest by the other methods. These calculations missed their check against measurements. ωB97M-V's barriers are 13 kJ/mol (17%) off on average for molecules in water, and order 49 of 53 clearly different pairs rightly, but its differences are about as far off as the measured ones are large. Against films' etch rates it's 27 kJ/mol (30%) off for Si, Ge and their compounds, and 44 (54%) too low for metals' oxides. It orders only 24 of 35 clear pairs of films rightly, and wrongly makes nitride faster than silica in dilute HF, and Ge slower than Si in H₂O₂.", "Water's own path also runs in such a bath, so a barrier above water's doesn't mean that this etchant slows the step."], "members": [{"member": "Si(NH₂)₃–NHSiH₃", "ωB97M-V": 26.1, "PBE0-D3(BJ)": 25.7, "r²SCAN-D4": 20.5, "LC-ωPBE-D3(BJ)": 24.4, "ωB97M-V in C-PCM": 34.3}, {"member": "Si(OH)₃–NHSiH₃", "ωB97M-V": 49.4, "PBE0-D3(BJ)": 51.9, "r²SCAN-D4": 43.7, "LC-ωPBE-D3(BJ)": 52.6, "ωB97M-V in C-PCM": 49.5}], "agreement": {"margin": 4.0, "all methods": {"on_each_member's_sign": {"agree": 2, "disagree": 0}, "on_each_pair's_order": {"agree": 1, "disagree": 0}}, "PBE0-D3(BJ) against ωB97M-V": {"on_each_member's_sign": {"agree": 2, "disagree": 0}, "on_each_pair's_order": {"agree": 1, "disagree": 0}, "mean_difference": 1.05, "mean_absolute_difference_as_percent_of_the_mean_size": 3.8, "mean_absolute_difference_in_changes_between_members_as_percent_of_their_mean_size": 12.4}, "r²SCAN-D4 against ωB97M-V": {"on_each_member's_sign": {"agree": 2, "disagree": 0}, "on_each_pair's_order": {"agree": 1, "disagree": 0}, "mean_difference": -5.65, "mean_absolute_difference_as_percent_of_the_mean_size": 15.0, "mean_absolute_difference_in_changes_between_members_as_percent_of_their_mean_size": 0.4}, "LC-ωPBE-D3(BJ) against ωB97M-V": {"on_each_member's_sign": {"agree": 2, "disagree": 0}, "on_each_pair's_order": {"agree": 1, "disagree": 0}, "mean_difference": 0.75, "mean_absolute_difference_as_percent_of_the_mean_size": 6.5, "mean_absolute_difference_in_changes_between_members_as_percent_of_their_mean_size": 21.0}, "ωB97M-V in C-PCM against ωB97M-V": {"on_each_member's_sign": {"agree": 2, "disagree": 0}, "on_each_pair's_order": {"agree": 1, "disagree": 0}, "mean_difference": 4.15, "mean_absolute_difference_as_percent_of_the_mean_size": 11.0, "mean_absolute_difference_in_changes_between_members_as_percent_of_their_mean_size": 34.8}}}]}